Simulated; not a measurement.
{"reaction": "Ti(CH3)2CpCl + Al(CH3)3 → Ti(CH3)3Cp + Al(CH3)2Cl", "what": "Exchange of ligands in the gas: Cl on Ti changes places with CH3 on the Al of Al(CH3)3.", "abbreviations": {"Cp": "cyclopentadienyl, C5H5"}, "about": "One reaction of two uncharged molecules in the gas. The first is a precursor for atomic layer or chemical vapour deposition, a fragment of one or the product of its earlier exchanges, and the other a co-reactant, etchant, by-product or radical that it may meet. Such reactions run where doses overlap, and are only analogues of those on a surface. The reaction was listed by rule, so the same pair may react faster in another way, and its molecules may never have been made. Each is taken as a monomer, though some, such as BH3 and many of Al's, dimerise. Formulas show which atoms are joined, and no multiple bonds.", "method": {"program": "PySCF 2.15.1, in Gaussian basis sets with density fitting. Elements beyond Kr have scalar-relativistic core potentials, and lighter ones no relativity.", "search": "The learned potential OrbMol-v2 searched each molecule's shapes, conformers and spins. It sought the path from random guesses with the bonds half made, and by drawing the free molecules together, and followed each saddle down on both sides. Isomers of one complex are taken to interconvert freely.", "structures": "The lowest few forms of each molecule and the lowest path's saddles were relaxed in ωB97X-D3(BJ), in def2-TZVP with def2-SVP on C and H. So were that path's intermediates, and the reactants' complex and the deepest one where the potential binds them by over 34 kJ/mol, in one whole spin. That functional also gave the harmonic vibrations (by finite differences), the dipoles, the Mayer bond orders and the Hirshfeld charges, whose free atoms are spherical, spin-restricted Hartree–Fock ones.", "energies": "Single points on those structures in def2-TZVPD, with no counterpoise correction. ωB97M-V is the main method, and each molecule has the spin that is lowest in it. Open shells are unrestricted, and so is a singlet saddle, pair's complex or molecule with a partly filled d shell, where ωB97X-D3(BJ) finds that lower. Those states were tested for stability only in that functional, from which the others start. The d⁰ molecules of Cr, Ru and Os were tested too, unless a doubt says otherwise, but are taken as open shells only where all four functionals prefer that by 8 kJ/mol or more, since exact exchange favours it. Other singlet molecules are restricted and untested. r²SCAN has no exact exchange, and usually puts barriers too low. Spin–orbit coupling is left out, but for the levels of free O, OH and halogen atoms, which are from separate first-order PBE0 runs in our DFT code.", "CCSD(T)": "On restricted Hartree–Fock orbitals with a frozen core, in def2-TZVPP, plus MP2's change on going to def2-QZVPP. It isn't extrapolated to a complete basis. Transition metals' outer s and p shells, and the d shells of Ga to Br and In to I, are correlated in these valence bases with no counterpoise correction, which overbinds their saddles and complexes (by up to 26 kJ/mol, or 39%, in a few tests in MP2).", "thermal_terms": "Ideal gases at 1 bar, of rigid rotors with unscaled harmonic vibrations, each in one conformer. The entropy of modes under about 100 cm⁻¹ is damped by Grimme's formula. All the methods share these terms.", "rates": "Transition-state theory from the free reactants over each saddle, with Eckart's tunnelling. That is in series with their meeting, as hard spheres 5 Å across, and with the products' parting, by detailed balance with such a meeting (or for a single product, with its falling apart at kT/h). They're forward rates, in the limit of high pressure, with any complex in a steady state. An error of 10 kJ/mol changes one eightfold at 300 °C. The shared entropies' error can be tenfold too, and isn't in the spread."}, "known_errors": ["Against measurements on small molecules, ωB97M-V missed three of our five marks. Its reaction enthalpies are off by 7 kJ/mol on average (8%) in 27 cases with no transition metal, which passed, and by 20 (24%) in 14 with one, which missed. Its 16 rates of abstraction are off threefold on average, which passed. Its 12 other rates are off twentyfold, and their changes between like cases by 106%, which missed. The worst are its only two of transition metals: Ti(NMe2)4 with NH3 is ten million times too slow, for no known reason, and Fe(CO)4 with H2, which changes spin, 20,000 times too fast. Its 20 activation energies are off by 7 kJ/mol (42%), which missed. In that order CCSD(T), which lacks that Ti case, is off by 6%, 16%, elevenfold, eightfold and 21%. Four more cases have no calculated rate. Nearly all the rates are of silanes and germanes, and none is of Mo, W, Ru, Rh or Ir, nor of an exchange between centres, a silylation, an addition to an oxo or a transfer of O.", "In 47 random cases with a rate, most of them small, a separate search from other random starts gave one over ten times higher in 1 (2%), by 300,000 times, and over ten times lower in 2.", "DFT refines only the potential's lowest saddle for a stage, unless that fails. "], "molecules": {"Ti(CH3)2CpCl": {"spin": "singlet", "reacting_bonds": ["Ti–Cl 2.23 Å, order 1.08"], "dipole_D": 2.97, "symmetry_number": 1}, "Al(CH3)3": {"spin": "singlet", "reacting_bonds": ["Al–C 1.96 Å, order 1.05"], "dipole_D": 0.01, "symmetry_number": 6}, "Ti(CH3)3Cp": {"spin": "singlet", "reacting_bonds": ["Ti–C 2.08 Å, order 1.12"], "dipole_D": 1.09, "symmetry_number": 1}, "Al(CH3)2Cl": {"spin": "singlet", "reacting_bonds": ["Al–Cl 2.11 Å, order 1.14"], "charges_e": ["Al +0.58"], "dipole_D": 2.18, "symmetry_number": 2}}, "reaction_enthalpy_at_298_K_kJ_mol": {"ωB97M-V": 29.4, "PW6B95-D3(BJ)": 34.0, "PBE0-D3(BJ)": 33.7, "r²SCAN-D4": 34.5, "CCSD(T)": 34.6, "range": "5.2 kJ/mol, 16% of their mean size", "signs": "agree"}, "of_which_zero_point_kJ_mol": -3.4, "reaction_entropy_at_298_K_J_mol_K": 19.0, "ωB97M-V_reaction_free_energy_at_1_bar_kJ_mol": {"100 °C": 22.2, "200 °C": 20.0, "300 °C": 17.8, "400 °C": 15.5}, "paths": [{"whole_spin": "singlet", "tries": 88, "path": "The lowest found. A lower one may exist.", "stages": [{"saddle_between": "the reactants' complex and the products' complex, by descents in DFT", "imaginary_mode_cm-1": "68i", "enthalpy_over_the_free_reactants_at_298_K_kJ_mol": {"ωB97M-V": -32.4, "PW6B95-D3(BJ)": -37.2, "PBE0-D3(BJ)": -32.3, "r²SCAN-D4": -28.0, "range": "9.2 kJ/mol, 28% of their mean size", "signs": "agree"}, "of_which_zero_point_kJ_mol": 8.4, "entropy_at_298_K_J_mol_K": -198.7, "parting": ["Ti–Cl 2.35 Å, order 0.76", "Al–C 1.99 Å, order 0.95"], "forming": ["Ti–C 3.20 Å, order 0.12", "Al–Cl 2.42 Å, order 0.40"], "charge_on_the_first_reactants_atoms_e": 0.23, "structure_Å": "Ti 0.00 0.00 0.00; C 0.89 -1.85 0.27; H 1.36 -2.31 -0.61; H 0.02 -2.47 0.57; H 1.61 -1.83 1.10; C 0.02 0.35 2.04; H 1.01 0.27 2.53; H -0.63 -0.46 2.41; H -0.44 1.32 2.29; C 1.56 1.72 0.13; H 1.88 2.11 1.09; C 2.17 0.66 -0.58; H 3.02 0.07 -0.26; C 1.45 0.48 -1.79; H 1.64 -0.29 -2.54; C 0.39 1.42 -1.82; H -0.37 1.50 -2.59; C 0.46 2.19 -0.64; H -0.24 2.96 -0.34; Cl -2.32 0.36 -0.09; Al -2.76 -1.71 -1.25; C -1.18 -1.68 -2.45; H -1.24 -0.86 -3.19; H -0.16 -1.68 -2.03; H -1.23 -2.62 -3.02; C -4.46 -1.29 -2.13; H -5.27 -1.09 -1.40; H -4.81 -2.14 -2.76; H -4.39 -0.41 -2.79; C -2.73 -3.02 0.22; H -2.22 -3.96 -0.07; H -2.22 -2.66 1.13; H -3.76 -3.29 0.53"}], "lowest_complexes_found": [{"what": "the reactants' complex", "enthalpy_over_the_free_reactants_at_298_K_kJ_mol": {"ωB97M-V": -42.9, "PW6B95-D3(BJ)": -45.0, "PBE0-D3(BJ)": -43.0, "r²SCAN-D4": -39.4, "range": "5.6 kJ/mol, 13% of their mean size", "signs": "agree"}, "entropy_at_298_K_J_mol_K": -167.8, "parting": ["Ti–Cl 2.29 Å, order 0.83", "Al–C 1.98 Å, order 1.01"], "forming": ["Ti–C 3.97 Å, order 0.03", "Al–Cl 2.53 Å, order 0.32"], "charge_on_the_first_reactants_atoms_e": 0.26}]}], "rates": {"°C": [100, 200, 300, 400], "log10_rate_constant_cm3_per_molecule_and_s": {"ωB97M-V": [-12.8, -13.0, -13.4, -13.7], "PW6B95-D3(BJ)": [-13.3, -12.7, -13.0, -13.4], "PBE0-D3(BJ)": [-13.3, -13.1, -13.5, -13.7], "r²SCAN-D4": [-13.5, -13.5, -13.8, -14.1], "range": [0.7, 0.8, 0.8, 0.7]}, "ωB97M-V_log10_chance_per_collision": [-3.3, -3.6, -4.0, -4.3], "ωB97M-V_limited_at_300_°C_by": "a saddle", "ωB97M-V_tunnelling_factor_at_the_highest_saddle": [1.0, 1.0, 1.0, 1.0]}, "doubts": ["Some of these results are doubtful; see the notes after them."], "notes_on_the_results": {"doubts": ["Its highest saddle lies below the free reactants in electronic energy, where transition-state theory overstates the rate. No barrier was sought on the way into the complex before it."]}, "run_times": ["search over shapes, conformers and spins, with the learned potential OrbMol-v2, 4 runs (10 to 23 atoms): 26 to 120 s each on 4 vCPUs (AMD EPYC).", "ωB97X-D3(BJ) relaxations and vibrations, and single points in four functionals, in PySCF, 2 runs (20 to 23 atoms): 1,691 to 1,767 s each on 8 vCPUs (AMD EPYC, Intel Xeon).", "ωB97X-D3(BJ) relaxations and vibrations, and single points in four functionals, in PySCF, 2 runs (10 to 13 atoms): 141 to 320 s each on 4 vCPUs (AMD EPYC).", "search for a reaction's path, with the learned potential OrbMol-v2 (33 atoms): 2,061 s on 16 vCPUs (AMD EPYC).", "ωB97X-D3(BJ) saddle search and vibrations, and single points in four functionals, in PySCF (33 atoms): 13,089 s on 16 vCPUs (Intel Xeon).", "ωB97X-D3(BJ) relaxation of a complex, its vibrations, and single points in four functionals, in PySCF (33 atoms): 4,222 s on 16 vCPUs (AMD EPYC).", "CCSD(T) in a triple-zeta basis, and MP2 in that and a quadruple-zeta one, in PySCF, 2 runs (20 to 23 atoms): 9,547 to 11,163 s each on 32 vCPUs (AMD EPYC).", "CCSD(T) in a triple-zeta basis, and MP2 in that and a quadruple-zeta one, in PySCF, 2 runs (10 to 13 atoms): 167 to 398 s each on 8 vCPUs (AMD EPYC)."]}